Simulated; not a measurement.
{"formula": "Fr2KGdBr6", "space_group": "Fm-3m", "property": "magnetic ordering temperature, exchange couplings and magnons", "method": {"name": "r²SCAN+rVV10 fit to collinear orders' energies, with a classical Monte Carlo", "program": "The DFT code and UppASD 6.0.2", "known_error": "Our tests had too few crystals with such spins to give its error."}, "notes": ["These values belong to the calculated collinear order, which may well not be the real one, and another order would have others.", "The couplings are from the energies of collinear orders, with the relaxed crystal held. 8 runs were made, in cells of up to 40 atoms. The k-meshes have 9 to 18 points.", "The values leave out spin–orbit coupling.", "The remaining notes are on the crystal's structure and ground state.", "Nearly all the compounds of Fr from which the hull is built are copies of like elements' compounds, so a missing competing phase is likelier than usual.", "The gap of a halide in r²SCAN+rVV10 is typically 25 to 35% too narrow, by our tests.", "With spin–orbit coupling a gap in r²SCAN+rVV10 is usually too narrow, so it needn't be nearer the real one than the gap without.", "r²SCAN+rVV10 can choose the wrong magnetic order, or give one to a crystal that really has none."], "caution": "Some of these results are doubtful; see the notes after them.", "values": {"curie_temperature_K": null}, "structure": {"cell": {"a": 11.715}, "sites": [["Fr", "8c", 0.25, 0.25, 0.25], ["K", "4a", 0, 0, 0], ["Gd", "4b", 0.5, 0.5, 0.5], ["Br", "24e", 0.2615, 0, 0]], "relaxed_in": "r²SCAN+rVV10", "starting_structure": "a guess, made by putting other elements into another crystal's structure, with its cell estimated from like compounds, by learned potentials and a fit to DFT's volumes"}, "ground_state": {"method": "r²SCAN+rVV10", "program": "dft", "energy_above_hull_meV_per_atom": 9, "magnetic_order": "ferromagnetic", "kind_of_order_is_decided_in_this_method": false}, "notes_on_the_results": {"notes": ["The fit is too poor for any of the figures below to be given as a value. Such a misfit comes from couplings of more than two spins, from orbitals that are filled differently in different orders, or from longer couplings than could be fitted.", "They are fitted to E = −Σ J e·e over pairs of unit vectors, so a positive J favours parallel spins. There is 1 coupling, out to 8.3 Å, which takes in those of longer bonds. The fit misses the energies by 0.01 meV per spin, where those energies span 0.03 meV per spin. The spins are Gd 7.0 μB, by the orders' net moments.", "No coupling reaches 0.01 meV, so its spins are as good as free, and there are no values.", "The remaining notes are on the crystal's structure and ground state.", "The magnetic order is undecided, since the lowest states are too close to rank with confidence. The spins lie 8.3 Å or more apart and hardly couple, so they would be paramagnetic at all but the lowest temperatures."]}, "run_times": {"this_property": ["r²SCAN+rVV10 single point, 4 runs (20 atoms, spin-polarised): from 4.3 min (18 k-points) to 6.8 min (16 k-points) on 4 vCPUs (Intel Xeon), summing to 21 min.", "r²SCAN+rVV10 single point, 4 runs (40 atoms, 9 k-points, spin-polarised): 1.9 to 4.2 min each on 16 vCPUs (Intel Xeon), summing to 11 min.", "Together these used 4.4 vCPU-hours."]}}